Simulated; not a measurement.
{"material": "C2/m SrBi₂O₄(100) on I4₁/amd TiO₂(101)", "family": "junctions of semiconductors and insulators", "design": {"substrate": "TiO2 I4_1/amd", "film": "SrBi2O4", "fit": 1}, "method": "One abrupt interface between two stoichiometric slabs in vacuum, at 0 K, with the film strained to the substrate. Indices are on the axes of each space group's standard setting. Each crystal was relaxed beforehand in r²SCAN+rVV10 in VASP. The learned potential PET-MAD ranked its faces and endings, and with D3 chose the arrangement, and but for magnetic metals and some other magnets set the film's thinning and inner displacements and each slab's far face, which DFT holds as they are. r²SCAN+rVV10 in our DFT code (PAW, 480 eV, dipole correction) relaxed up to 6 Å on each side of the interface, and the same atoms of each slab alone, for up to three pairs of endings. The values are those of the pair with the highest work of separation less the cost of its two cuts, which is the potential's less what the bare slabs gain in DFT. Band edges are those of the unstrained bulk crystals in HSE06, plus any spin–orbit shift from r²SCAN in VASP, lined up by the atoms' potentials in each slab's middle, and followed to the interface along any field there.", "check_against_measurements": {"summary": "The valence offsets were compared with published measurements on 103 pairs, whatever face was measured, and the conduction offsets on 40, many of them derived from measured gaps. They were 0.91 and 0.93 eV off (root mean square). Half of the valence offsets were within 0.38 eV, but 19 missed by over 1 eV, and the worst by 3.9 eV. Sorted afterwards, those with a face that is said to be made neutral by a partly filled plane, or with a warning of a field, did no better than predicting no change, and those with a gap of over 6 eV were about 1.2 eV off. The work and the dipole are unchecked. About a fifth of the library was added after this comparison: most of its magnets, ordered alloys and semimetals, every crystal of over 24 atoms, and those with Pr, Nd or a noble gas.", "properties": {"valence offset": {"bar": "missed, with a mean error in a change of 0.92 eV, against a bar of 0.35 and 1.76 for predicting no change", "least_change_taken_as_resolved": "0.95 eV"}, "conduction offset": {"bar": "missed, with a mean error in a change of 0.70 eV, against a bar of 0.35 and 1.42 for predicting no change", "least_change_taken_as_resolved": "0.95 eV"}}}, "known_limit": "Our DFT code often warns that a k-mesh, which is shifted off Γ, lacks the crystal's symmetry. For 107 bulk crystals with that warning, the HSE06 gaps were within 0.1 eV of VASP's. Its effect on the slabs is untested.", "warnings": ["Nothing tests how far the two crystals would react in time, or whether this interface could be grown. Other faces, endings or oxygen contents can give very different values."], "substrate": {"formula": "TiO2", "space_group": "I4_1/amd", "lattice_lengths_A": [3.785, 3.785, 9.516], "face": "(101)", "cells_in_the_ending": 1, "outer_planes_before_relaxing": "O, TiO at 0.8 Å, TiO at 1.5 Å, O at 2.3 Å", "on_the_relaxed_bare_face": "each element's outermost atom lies at a depth of 0.0 Å for O and 0.8 Å for Ti", "hse06_gap_eV": 3.59, "r2scan_rvv10_gap_without_spin_orbit_coupling_eV": 2.48, "spin_orbit_coupling_included": false, "bare_ionisation_energy_eV": 8.53, "bare_electron_affinity_eV": 4.94}, "film": {"formula": "SrBi2O4", "space_group": "C2/m", "lattice_lengths_A": [19.207, 4.337, 6.036], "face": "(100)", "cells_in_the_ending": 1, "outer_planes_before_relaxing": "BiO₂, Bi at 0.4 Å, O at 1.9 Å, O at 2.5 Å", "on_the_relaxed_bare_face": "each element's outermost atom lies at a depth of 0.0 Å for Bi, 0.3 Å for O and 3.1 Å for Sr", "note": "The lattice lengths are the unstrained crystal's, and the bare levels the strained film's.", "hse06_gap_eV": 3.53, "r2scan_rvv10_gap_without_spin_orbit_coupling_eV": 2.99, "spin_orbit_coupling_included": true, "bare_ionisation_energy_eV": 5.4, "bare_electron_affinity_eV": 1.86}, "fit": "3 cells of SrBi₂O₄(100) on 4 of TiO₂(101), with [011] along [010], in 77.5 Å² and 228 atoms; the film is strained by +2.0% and −3.2% in the plane and +0.7% along its normal", "values": {"valence_offset_eV": 0.91, "conduction_offset_eV": 0.85, "work_of_separation_J_per_m2": 0.57, "shortest_distance_across_A": 1.87, "interface_dipole_eV": -2.23, "alignment": "staggered (type II), with the lower conduction edge in TiO₂ and the higher valence edge in SrBi₂O₄"}, "standard_errors": {}, "definitions": {"valence_offset_eV": "The film's valence edge less the substrate's.", "conduction_offset_eV": "The film's conduction edge less the substrate's.", "work_of_separation_J_per_m2": "The energy to part the interface into two relaxed slabs, with the film still strained.", "shortest_distance_across_A": "The shortest distance between an atom of the substrate and one of the film.", "interface_dipole_eV": "How far joining raises the film's levels against the substrate's, from where a common vacuum level puts them."}, "search": ["the learned potential PET-MAD, with D3's dispersion, relaxed 32 placings, and has a work of separation of 0.58 J/m² for this one", "TiO₂ ends, before relaxing and in one cell of its face, in O, TiO at 0.8 Å, TiO at 1.5 Å, O at 2.3 Å", "SrBi₂O₄ ends, before relaxing and in one cell of its face, in BiO₂, Bi at 0.4 Å, O at 1.9 Å, O at 2.5 Å"], "other_endings": [], "bonding": "shortest distance across 1.87 Å (O–Ti, the film's atom first); contacts within 1.17 times their covalent radii and 0.7 Å of both atoms' shortest: O–Ti 2.6 per nm² at 1.87–2.09 Å, Bi–Ti 1.3 per nm² at 3.56 Å", "structure": {"cell_A": [[-7.571, 0.0, 0.0], [0.0, -10.242, 0.0], [0.0, 0.0, 51.84]], "symbols": "O Ti O O Ti O O Ti O O Ti O O Ti O O Ti O O Ti O O Ti O O Ti O O Ti O O Ti O O Ti O O Ti O O Ti O O Ti O O Ti O O Ti O O Ti O O Ti O O Ti O O Ti O O Ti O O Ti O O Ti O O Ti O O Ti O O Ti O O Ti O O Ti O O Ti O O Ti O O Ti O O Ti O O Ti O O Ti O O Ti O O Ti O O Ti O O Ti O O Ti O O Ti O O Ti O O Ti O O Ti O O Ti O O Ti O O Ti O O Ti O Bi O O Bi O O Sr Sr O O Bi O O Bi Bi O O Bi O O Sr Sr O O Bi O O Bi Bi O O Bi O O Sr Sr O O Bi O O Bi Bi O O Bi O O Sr Sr O O Bi O O Bi Bi O O Bi O O Sr Sr O O Bi O O Bi Bi O O Bi O O Sr Sr O O Bi O O Bi", "substrate_atoms": 144, "positions_from_the_learned_potential_A": [[-5.68, -4.17, 6.79], [-5.68, -2.56, 7.64], [-3.79, -2.06, 7.42], [-5.68, -0.61, 8.19], [-3.79, -0.23, 8.21], [-5.68, -3.5, 9.15], [-3.79, -0.62, 10.25], [-5.67, -3.98, 11.05], [-3.79, -3.58, 11.17], [-5.68, -2.1, 11.73], [-3.79, -1.74, 11.87], [-5.68, -5.01, 12.61], [-3.79, -2.07, 13.78], [-3.79, -0.22, 14.51], [-3.79, -4.98, 14.66], [-5.68, -3.5, 15.25], [-3.79, -3.13, 15.39], [-3.79, -1.29, 16.13], [-3.79, -3.47, 17.3], [-3.79, -1.62, 18.03], [-5.68, -1.26, 18.18], [-5.68, -4.9, 18.76], [-3.79, -4.53, 18.91], [-3.79, -2.69, 19.64], [-3.79, -4.87, 20.81], [-3.79, -3.02, 21.55], [-5.67, -2.65, 21.66], [-3.77, -1.17, 22.26], [-5.67, -0.81, 22.32], [-3.76, -4.1, 23.15], [-5.64, -1.2, 24.21], [-3.72, -4.54, 25.1], [-5.63, -4.09, 25.15], [-3.77, -2.63, 25.97], [-5.62, -2.15, 25.69], [-5.65, -0.54, 26.6], [-1.9, -4.17, 6.79], [-1.9, -2.56, 7.64], [-0.0, -2.06, 7.42], [-1.9, -0.61, 8.19], [-0.01, -0.23, 8.21], [-1.89, -3.5, 9.15], [-0.0, -0.62, 10.25], [-1.89, -3.98, 11.05], [-7.57, -3.58, 11.17], [-1.89, -2.1, 11.73], [-0.0, -1.74, 11.87], [-1.89, -5.01, 12.61], [-0.0, -2.07, 13.78], [-0.0, -0.22, 14.51], [-0.0, -4.98, 14.66], [-1.89, -3.5, 15.25], [-0.0, -3.13, 15.39], [-0.0, -1.29, 16.13], [-0.0, -3.47, 17.3], [-0.0, -1.62, 18.03], [-1.89, -1.26, 18.18], [-1.89, -4.9, 18.76], [-0.0, -4.53, 18.91], [-0.0, -2.69, 19.64], [-0.0, -4.87, 20.81], [-0.0, -3.02, 21.55], [-1.88, -2.66, 21.7], [-7.56, -1.18, 22.27], [-1.89, -0.78, 22.47], [-7.52, -4.13, 23.15], [-1.87, -1.21, 24.38], [-7.51, -4.44, 25.08], [-1.83, -4.08, 25.21], [-7.48, -2.66, 25.96], [-1.85, -2.28, 26.1], [-1.91, -0.52, 26.75], [-3.79, -9.29, 6.79], [-3.79, -7.68, 7.64], [-1.89, -7.18, 7.42], [-3.79, -5.73, 8.19], [-1.9, -5.35, 8.21], [-3.79, -8.62, 9.15], [-1.89, -5.74, 10.25], [-3.78, -9.1, 11.05], [-1.89, -8.7, 11.17], [-3.79, -7.22, 11.73], [-1.89, -6.86, 11.87], [-3.79, -10.13, 12.61], [-1.89, -7.19, 13.78], [-1.89, -5.34, 14.51], [-1.89, -10.1, 14.66], [-3.79, -8.62, 15.25], [-1.89, -8.26, 15.39], [-1.89, -6.41, 16.13], [-1.89, -8.59, 17.3], [-1.89, -6.74, 18.03], [-3.79, -6.38, 18.18], [-3.79, -10.02, 18.76], [-1.89, -9.65, 18.91], [-1.89, -7.81, 19.64], [-1.89, -9.99, 20.81], [-1.89, -8.14, 21.55], [-3.8, -7.8, 21.7], [-1.9, -6.3, 22.21], [-3.78, -5.94, 22.47], [-1.9, -9.24, 23.19], [-3.76, -6.31, 24.34], [-1.91, -9.71, 25.2], [-3.77, -9.18, 25.3], [-1.87, -7.75, 26.19], [-3.81, -7.3, 26.25], [-3.7, -5.5, 26.68], [-0.0, -9.29, 6.79], [-0.0, -7.68, 7.64], [-5.68, -7.18, 7.42], [-0.0, -5.73, 8.19], [-5.69, -5.35, 8.21], [-0.0, -8.62, 9.15], [-5.68, -5.74, 10.25], [-7.57, -9.1, 11.05], [-5.68, -8.7, 11.17], [-0.0, -7.22, 11.73], [-5.68, -6.86, 11.87], [-0.0, -10.13, 12.61], [-5.68, -7.19, 13.78], [-5.68, -5.34, 14.51], [-5.68, -10.1, 14.66], [-0.0, -8.62, 15.25], [-5.68, -8.26, 15.39], [-5.68, -6.41, 16.13], [-5.68, -8.59, 17.3], [-5.68, -6.74, 18.03], [-0.0, -6.38, 18.18], [-0.0, -10.02, 18.76], [-5.68, -9.65, 18.91], [-5.68, -7.81, 19.64], [-5.68, -9.99, 20.81], [-5.68, -8.14, 21.55], [-7.57, -7.79, 21.67], [-5.69, -6.32, 22.28], [-0.0, -5.93, 22.32], [-5.68, -9.24, 23.17], [-0.15, -6.35, 24.2], [-5.63, -9.54, 25.09], [-0.04, -9.24, 25.24], [-5.74, -7.75, 25.85], [-0.07, -7.3, 25.69], [-7.43, -5.64, 26.53], [-2.55, -6.13, 45.05], [-1.83, -8.23, 44.73], [-4.27, -7.37, 44.75], [-3.59, -9.5, 44.62], [-1.96, -5.72, 43.15], [-6.08, -6.01, 42.6], [-1.57, -8.06, 41.99], [-0.42, -4.75, 41.43], [-3.49, -6.8, 40.82], [-0.02, -7.08, 40.26], [-3.43, -6.7, 38.81], [-2.75, -8.83, 38.62], [-0.14, -4.57, 38.66], [-1.95, -3.26, 38.34], [-1.87, -8.23, 35.44], [-3.69, -6.93, 35.13], [-3.6, -9.49, 35.17], [-0.4, -4.8, 34.98], [-3.81, -4.41, 33.52], [-0.35, -4.74, 32.97], [-3.41, -6.68, 32.36], [-7.34, -6.88, 31.74], [-2.76, -8.72, 31.2], [-1.92, -5.57, 30.56], [-5.37, -5.29, 29.13], [-4.21, -7.69, 28.02], [-6.93, -6.77, 29.07], [-1.26, -5.34, 28.61], [-5.07, -2.71, 45.05], [-4.35, -4.81, 44.73], [-6.79, -3.96, 44.75], [-6.11, -6.09, 44.62], [-4.48, -2.3, 43.15], [-1.04, -2.6, 42.6], [-4.1, -4.64, 41.99], [-2.94, -1.34, 41.43], [-6.01, -3.38, 40.82], [-2.55, -3.67, 40.26], [-5.96, -3.29, 38.81], [-5.27, -5.42, 38.62], [-2.66, -1.16, 38.66], [-4.48, -10.09, 38.34], [-4.4, -4.82, 35.44], [-6.21, -3.51, 35.13], [-6.13, -6.08, 35.17], [-2.92, -1.38, 34.98], [-6.34, -1.0, 33.52], [-2.87, -1.26, 32.97], [-5.94, -3.39, 32.34], [-2.23, -3.42, 31.87], [-5.33, -5.59, 31.14], [-4.36, -2.61, 30.59], [-0.16, -1.88, 29.17], [-7.17, -4.06, 29.16], [-1.81, -2.98, 27.97], [-3.83, -1.83, 28.78], [-0.02, -9.54, 45.05], [-6.88, -1.4, 44.73], [-1.75, -0.55, 44.75], [-1.07, -2.67, 44.62], [-7.01, -9.13, 43.15], [-3.56, -9.43, 42.6], [-6.62, -1.23, 41.99], [-5.46, -8.16, 41.43], [-0.96, -10.21, 40.82], [-5.07, -0.26, 40.26], [-0.91, -10.11, 38.81], [-0.23, -2.0, 38.62], [-5.19, -7.99, 38.66], [-7.0, -6.68, 38.34], [-6.92, -1.41, 35.44], [-1.16, -0.1, 35.13], [-1.08, -2.67, 35.17], [-5.44, -8.21, 34.98], [-1.29, -7.83, 33.52], [-5.4, -8.1, 32.96], [-0.88, -10.19, 32.33], [-4.74, -10.22, 31.86], [-0.24, -2.17, 31.17], [-6.96, -9.3, 30.52], [-2.51, -8.97, 29.22], [-2.11, -0.88, 29.66], [-4.45, -9.99, 29.31], [-6.24, -8.87, 28.62]], "relaxed_positions_A": [[-5.68, -4.17, 6.79], [-5.68, -2.56, 7.64], [-3.79, -2.06, 7.42], [-5.68, -0.61, 8.19], [-3.79, -0.23, 8.21], [-5.68, -3.5, 9.15], [-3.79, -0.62, 10.25], [-5.67, -3.98, 11.05], [-3.79, -3.58, 11.17], [-5.68, -2.1, 11.73], [-3.79, -1.74, 11.87], [-5.68, -5.01, 12.61], [-3.79, -2.07, 13.78], [-3.79, -0.22, 14.51], [-3.79, -4.98, 14.66], [-5.68, -3.5, 15.25], [-3.79, -3.13, 15.39], [-3.79, -1.29, 16.13], [-3.79, -3.47, 17.3], [-3.79, -1.62, 18.03], [-5.68, -1.26, 18.18], [-5.68, -4.9, 18.76], [-3.79, -4.53, 18.91], [-3.79, -2.69, 19.64], [-3.79, -4.87, 20.81], [-3.79, -3.02, 21.55], [-5.67, -2.64, 21.66], [-3.77, -1.17, 22.27], [-5.67, -0.8, 22.34], [-3.76, -4.1, 23.15], [-5.64, -1.19, 24.23], [-3.73, -4.51, 25.1], [-5.63, -4.06, 25.16], [-3.77, -2.61, 25.97], [-5.63, -2.13, 25.72], [-5.67, -0.51, 26.61], [-1.9, -4.17, 6.79], [-1.9, -2.56, 7.64], [-0.0, -2.06, 7.42], [-1.9, -0.61, 8.19], [-0.01, -0.23, 8.21], [-1.89, -3.5, 9.15], [-0.0, -0.62, 10.25], [-1.89, -3.98, 11.05], [-7.57, -3.58, 11.17], [-1.89, -2.1, 11.73], [0.0, -1.74, 11.87], [-1.89, -5.01, 12.61], [0.0, -2.07, 13.78], [0.0, -0.22, 14.51], [0.0, -4.98, 14.66], [-1.89, -3.5, 15.25], [0.0, -3.13, 15.39], [0.0, -1.29, 16.13], [0.0, -3.47, 17.3], [0.0, -1.62, 18.03], [-1.89, -1.26, 18.18], [-1.89, -4.9, 18.76], [0.0, -4.53, 18.91], [0.0, -2.69, 19.64], [0.0, -4.87, 20.81], [0.0, -3.02, 21.55], [-1.88, -2.66, 21.7], [-7.56, -1.18, 22.28], [-1.89, -0.78, 22.46], [-7.52, -4.13, 23.15], [-1.87, -1.2, 24.39], [-7.51, -4.43, 25.09], [-1.84, -4.05, 25.22], [-7.49, -2.65, 25.98], [-1.86, -2.24, 26.06], [-1.91, -0.49, 26.75], [-3.79, -9.29, 6.79], [-3.79, -7.68, 7.64], [-1.89, -7.18, 7.42], [-3.79, -5.73, 8.19], [-1.9, -5.35, 8.21], [-3.79, -8.62, 9.15], [-1.89, -5.74, 10.25], [-3.78, -9.1, 11.05], [-1.89, -8.7, 11.17], [-3.79, -7.22, 11.73], [-1.89, -6.86, 11.87], [-3.79, -10.13, 12.61], [-1.89, -7.19, 13.78], [-1.89, -5.34, 14.51], [-1.89, -10.1, 14.66], [-3.79, -8.62, 15.25], [-1.89, -8.26, 15.39], [-1.89, -6.41, 16.13], [-1.89, -8.59, 17.3], [-1.89, -6.74, 18.03], [-3.79, -6.38, 18.18], [-3.79, -10.02, 18.76], [-1.89, -9.65, 18.91], [-1.89, -7.81, 19.64], [-1.89, -9.99, 20.81], [-1.89, -8.14, 21.55], [-3.79, -7.79, 21.7], [-1.9, -6.3, 22.22], [-3.78, -5.93, 22.48], [-1.9, -9.24, 23.19], [-3.77, -6.3, 24.35], [-1.92, -9.67, 25.2], [-3.78, -9.17, 25.3], [-1.88, -7.74, 26.19], [-3.82, -7.27, 26.25], [-3.7, -5.48, 26.68], [-0.0, -9.29, 6.79], [-0.0, -7.68, 7.64], [-5.68, -7.18, 7.42], [-0.0, -5.73, 8.19], [-5.69, -5.35, 8.21], [-0.0, -8.62, 9.15], [-5.68, -5.74, 10.25], [-7.57, -9.1, 11.05], [-5.68, -8.7, 11.17], [0.0, -7.22, 11.73], [-5.68, -6.86, 11.87], [0.0, -10.13, 12.61], [-5.68, -7.19, 13.78], [-5.68, -5.34, 14.51], [-5.68, -10.1, 14.66], [0.0, -8.62, 15.25], [-5.68, -8.26, 15.39], [-5.68, -6.41, 16.13], [-5.68, -8.59, 17.3], [-5.68, -6.74, 18.03], [0.0, -6.38, 18.18], [0.0, -10.02, 18.76], [-5.68, -9.65, 18.91], [-5.68, -7.81, 19.64], [-5.68, -9.99, 20.81], [-5.68, -8.14, 21.55], [-7.57, -7.79, 21.67], [-5.69, -6.32, 22.29], [-0.0, -5.93, 22.33], [-5.69, -9.23, 23.17], [-0.15, -6.34, 24.22], [-5.64, -9.53, 25.09], [-0.04, -9.21, 25.24], [-5.74, -7.74, 25.85], [-0.07, -7.28, 25.71], [-7.42, -5.63, 26.54], [-2.57, -6.11, 45.06], [-1.85, -8.21, 44.73], [-4.29, -7.36, 44.75], [-3.61, -9.49, 44.62], [-1.98, -5.7, 43.15], [-6.1, -6.0, 42.61], [-1.59, -8.04, 41.99], [-0.44, -4.73, 41.44], [-3.51, -6.78, 40.82], [-0.04, -7.07, 40.27], [-3.45, -6.68, 38.81], [-2.77, -8.81, 38.62], [-0.16, -4.55, 38.66], [-1.97, -3.25, 38.35], [-1.89, -8.22, 35.44], [-3.7, -6.91, 35.13], [-3.62, -9.48, 35.17], [-0.42, -4.78, 34.98], [-3.83, -4.4, 33.52], [-0.37, -4.72, 32.98], [-3.43, -6.66, 32.37], [-7.37, -6.85, 31.74], [-2.78, -8.7, 31.22], [-1.95, -5.54, 30.55], [-5.37, -5.27, 29.15], [-4.22, -7.66, 28.03], [-6.92, -6.75, 29.1], [-1.28, -5.28, 28.6], [-5.09, -2.7, 45.06], [-4.37, -4.8, 44.73], [-6.81, -3.94, 44.75], [-6.13, -6.07, 44.62], [-4.5, -2.29, 43.15], [-1.05, -2.58, 42.61], [-4.12, -4.62, 41.99], [-2.96, -1.32, 41.44], [-6.03, -3.37, 40.82], [-2.56, -3.65, 40.27], [-5.97, -3.27, 38.81], [-5.29, -5.4, 38.62], [-2.68, -1.14, 38.66], [-4.5, -10.08, 38.35], [-4.42, -4.8, 35.44], [-6.23, -3.49, 35.13], [-6.15, -6.06, 35.17], [-2.94, -1.36, 34.98], [-6.35, -0.98, 33.52], [-2.9, -1.25, 32.98], [-5.96, -3.37, 32.34], [-2.25, -3.4, 31.87], [-5.34, -5.56, 31.16], [-4.38, -2.58, 30.59], [-0.18, -1.85, 29.17], [-7.17, -4.04, 29.16], [-1.83, -2.96, 28.02], [-3.83, -1.8, 28.78], [-0.04, -9.52, 45.06], [-6.9, -1.38, 44.73], [-1.77, -0.53, 44.75], [-1.09, -2.66, 44.62], [-7.03, -9.11, 43.15], [-3.58, -9.41, 42.61], [-6.64, -1.21, 41.99], [-5.48, -8.15, 41.44], [-0.98, -10.19, 40.82], [-5.09, -0.24, 40.27], [-0.93, -10.1, 38.81], [-0.24, -1.98, 38.62], [-5.21, -7.97, 38.66], [-7.02, -6.66, 38.35], [-6.94, -1.39, 35.44], [-1.18, -0.08, 35.13], [-1.1, -2.65, 35.17], [-5.46, -8.19, 34.98], [-1.31, -7.81, 33.52], [-5.43, -8.09, 32.97], [-0.9, -10.17, 32.33], [-4.76, -10.2, 31.85], [-0.25, -2.15, 31.18], [-6.98, -9.27, 30.52], [-2.53, -8.93, 29.23], [-2.12, -0.83, 29.66], [-4.46, -9.95, 29.31], [-6.25, -8.83, 28.62]], "largest_force_eV_per_A": 0.054}, "run_times": ["structure search with the learned potential PET-MAD and D3 (228 atoms): 682 s on 16 vCPUs (AMD EPYC).", "r²SCAN+rVV10 potentials and edges of a bulk crystal in our DFT code, 2 runs (6 to 14 atoms): 7 to 9 s each on 16 vCPUs (AMD EPYC, Intel Xeon).", "HSE06 band edges of a bulk crystal in our DFT code, 2 runs (6 to 14 atoms): 8 to 13 s each on 16 vCPUs (AMD EPYC).", "r²SCAN+rVV10 relaxation of a slab in our DFT code, 3 runs (84 to 228 atoms): 43 to 960 s each on 16 vCPUs (AMD EPYC, Intel Xeon).", "r²SCAN+rVV10 single point of a slab in our DFT code, 3 runs (84 to 228 atoms): 57 to 332 s each on 16 vCPUs (AMD EPYC)."]}